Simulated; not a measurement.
{"series": "Single impacts of Ar at 50 eV on bare faces of the class: oxide, along the normal, aimed at a point 0.1 Å from the middle of the widest gap between the top atoms", "what_changes": "the material or face, and with it the cell", "about": "These values are gathered from the members' own records, and the series may have further members that aren't given here. A pair of members is compared in the methods that have both. The methods disagree on it if two put it in opposite orders, each by more than any stated margin, and it's otherwise too close to tell if one is within that margin. Signs are counted likewise. A percentage is null where the mean size is within the margin. Agreement between methods doesn't show that they're right.", "quantities": [{"quantity": "the share of its energy that the projectile takes away, in %", "methods_and_checks": ["Each value is from one trajectory of a neutral atom into a slab at rest, by Born–Oppenheimer dynamics in VASP in the functional that is named. It hasn't been checked against measurements. The periodic cells are small, which can change what leaves and the damage. Such cells were tested against much larger ones with Ar, on a learned potential. Where either cell lost an atom off its top, both lost as many in about 70%. The counts of broken bonds differed by 28% of their mean. Bonds are judged by distance."], "members": [{"member": "bare MgO(100)", "note": "In r²SCAN: The Ar hasn't left by the end, when it's 0.2 Å above the host's top, with 0.4 eV of kinetic energy. Once relaxed it lies 0.4 Å above the host's top, 2.39 Å from the nearest Mg. Nothing leaves within 525 fs. Once relaxed, atoms of the slab that have moved by over 1 Å: 2 Mg and 1 O (the deepest began level with the host's top). The furthest move is 2.96 Å. Bonds between its remaining atoms that are broken: 6 Mg–O. New ones: none. Its own record lists a doubt.", "PBEsol": 0.0, "RPBE": 0.3}, {"member": "bare amorphous Al₂O₃", "note": "In r²SCAN: The Ar is reflected, and keeps 1.12 eV (2.2% of its energy). Nothing else leaves within 700 fs. Once relaxed, atoms of the slab that have moved by over 1 Å: 2 Al and 3 O (the deepest began 3.9 Å beneath the host's top), of which 2 took a like atom's place. The furthest move is 2.31 Å. Bonds between its remaining atoms that are broken: 7 Al–O. New ones: 11 Al–O (1.81 to 2.06 Å). Its own record lists a doubt.", "r²SCAN": 2.2}, {"member": "bare amorphous InGaZnO₄", "note": "In r²SCAN: The Ar is reflected, and keeps 0.71 eV (1.4% of its energy). Nothing else leaves within 672 fs. Once relaxed, atoms of the slab that have moved by over 1 Å: 1 In, 1 Zn and 2 O (the deepest began 3.8 Å beneath the host's top). The furthest move is 2.00 Å. Bonds between its remaining atoms that are broken: 2 Zn–O and 2 In–O. New ones: 7 In–O (2.21 to 2.50 Å). Its own record lists a doubt.", "r²SCAN": 1.4}, {"member": "bare monoclinic HfO₂(-111)", "note": "In r²SCAN: The Ar is still trapped at the end, and once relaxed lies 2.5 Å beneath the host's top, 2.51 Å from the nearest O. Nothing leaves within 285 fs. Once relaxed, atoms of the slab that have moved by over 1 Å: 1 Hf and 4 O (the deepest began 4.1 Å beneath the host's top), of which 2 took a like atom's place. The furthest move is 5.28 Å. Bonds between its remaining atoms that are broken: 10 Hf–O. New ones: 8 Hf–O (1.96 to 2.83 Å). Its own record lists a doubt.", "r²SCAN": 0.0}]}, {"quantity": "the projectile's greatest depth beneath the host's highest atom, in Å", "methods_and_checks": ["Each value is from one trajectory of a neutral atom into a slab at rest, by Born–Oppenheimer dynamics in VASP in the functional that is named. It hasn't been checked against measurements."], "members": [{"member": "bare MgO(100)", "note": "Its own record lists a doubt.", "r²SCAN": 2.29, "PBEsol": 3.1, "RPBE": 1.92}, {"member": "bare amorphous Al₂O₃", "note": "Its own record lists a doubt.", "r²SCAN": 5.05}, {"member": "bare amorphous InGaZnO₄", "note": "Its own record lists a doubt.", "r²SCAN": 5.64}, {"member": "bare monoclinic HfO₂(-111)", "note": "Its own record lists a doubt.", "r²SCAN": 3.01}]}, {"quantity": "the greatest kinetic energy of any of the slab's atoms, in eV", "methods_and_checks": ["Each value is from one trajectory of a neutral atom into a slab at rest, by Born–Oppenheimer dynamics in VASP in the functional that is named. It hasn't been checked against measurements."], "members": [{"member": "bare MgO(100)", "note": "Its own record lists a doubt.", "r²SCAN": 6.07, "PBEsol": 6.01, "RPBE": 6.1}, {"member": "bare amorphous Al₂O₃", "note": "Its own record lists a doubt.", "r²SCAN": 16.54}, {"member": "bare amorphous InGaZnO₄", "note": "Its own record lists a doubt.", "r²SCAN": 8.43}, {"member": "bare monoclinic HfO₂(-111)", "note": "Its own record lists a doubt.", "r²SCAN": 15.14}]}, {"quantity": "the potential energy at the step with the greatest force on the projectile, in eV", "methods_and_checks": ["Single points in VASP on structures from one r²SCAN trajectory for each member, counted from the slab at rest and the projectile far away. All the methods share those structures, and what an impact leaves is partly chance, so their agreement doesn't make a jump between members a trend. No such energy has been checked against a measurement."], "members": [{"member": "bare MgO(100)", "note": "Its own record lists a doubt.", "r²SCAN": 18.96, "r²SCAN+rVV10": 18.77, "PBEsol": 17.95, "RPBE": 19.64}, {"member": "bare amorphous Al₂O₃", "note": "Its own record lists a doubt.", "r²SCAN": 15.22, "r²SCAN+rVV10": 15.04, "PBEsol": 14.43, "RPBE": 15.74}, {"member": "bare amorphous InGaZnO₄", "note": "Its own record lists a doubt.", "r²SCAN": 12.88, "r²SCAN+rVV10": 12.64, "PBEsol": 12.21, "RPBE": 13.96}, {"member": "bare monoclinic HfO₂(-111)", "note": "Its own record lists a doubt.", "r²SCAN": 22.0, "r²SCAN+rVV10": 21.75, "PBEsol": 20.72, "RPBE": 22.88}], "agreement": {"margin": 0.2, "all methods": {"on_each_member's_sign": {"agree": 4, "disagree": 0}, "on_each_pair's_order": {"agree": 6, "disagree": 0}}, "r²SCAN+rVV10 against r²SCAN": {"on_each_member's_sign": {"agree": 4, "disagree": 0}, "on_each_pair's_order": {"agree": 6, "disagree": 0}, "mean_difference": -0.215, "mean_absolute_difference_as_percent_of_the_mean_size": 1.2, "mean_absolute_difference_in_changes_between_members_as_percent_of_their_mean_size": 0.8}, "PBEsol against r²SCAN": {"on_each_member's_sign": {"agree": 4, "disagree": 0}, "on_each_pair's_order": {"agree": 6, "disagree": 0}, "mean_difference": -0.938, "mean_absolute_difference_as_percent_of_the_mean_size": 5.4, "mean_absolute_difference_in_changes_between_members_as_percent_of_their_mean_size": 6.6}, "RPBE against r²SCAN": {"on_each_member's_sign": {"agree": 4, "disagree": 0}, "on_each_pair's_order": {"agree": 6, "disagree": 0}, "mean_difference": 0.79, "mean_absolute_difference_as_percent_of_the_mean_size": 4.6, "mean_absolute_difference_in_changes_between_members_as_percent_of_their_mean_size": 6.0}}}, {"quantity": "the lasting energy of the relaxed slab and of all that left it, in eV", "methods_and_checks": ["Single points in VASP on structures from one r²SCAN trajectory for each member, counted from the slab at rest and the projectile far away. All the methods share those structures, and what an impact leaves is partly chance, so their agreement doesn't make a jump between members a trend. No such energy has been checked against a measurement. The periodic cells are small, which can change what leaves and the damage. Such cells were tested against much larger ones with Ar, on a learned potential. Where either cell lost an atom off its top, both lost as many in about 70%. The counts of broken bonds differed by 28% of their mean. Bonds are judged by distance."], "members": [{"member": "bare MgO(100)", "note": "Its own record lists a doubt.", "r²SCAN": 7.33, "r²SCAN+rVV10": 7.35, "PBEsol": 7.12, "RPBE": 6.38}, {"member": "bare amorphous Al₂O₃", "note": "Its own record lists a doubt.", "r²SCAN": 2.47, "r²SCAN+rVV10": 2.35, "PBEsol": 2.07, "RPBE": 2.77}, {"member": "bare amorphous InGaZnO₄", "note": "Its own record lists a doubt.", "r²SCAN": 3.12, "r²SCAN+rVV10": 3.08, "PBEsol": 2.79, "RPBE": 2.88}, {"member": "bare monoclinic HfO₂(-111)", "note": "Its own record lists a doubt.", "r²SCAN": 8.38, "r²SCAN+rVV10": 8.18, "PBEsol": 7.87, "RPBE": 8.54}], "agreement": {"margin": 0.3, "all methods": {"on_each_member's_sign": {"agree": 4, "disagree": 0}, "on_each_pair's_order": {"agree": 5, "disagree": 0, "too_close_to_tell": 1}}, "r²SCAN+rVV10 against r²SCAN": {"on_each_member's_sign": {"agree": 4, "disagree": 0}, "on_each_pair's_order": {"agree": 6, "disagree": 0}, "mean_difference": -0.085, "mean_absolute_difference_as_percent_of_the_mean_size": 1.8, "mean_absolute_difference_in_changes_between_members_as_percent_of_their_mean_size": 3.4}, "PBEsol against r²SCAN": {"on_each_member's_sign": {"agree": 4, "disagree": 0}, "on_each_pair's_order": {"agree": 6, "disagree": 0}, "mean_difference": -0.363, "mean_absolute_difference_as_percent_of_the_mean_size": 6.8, "mean_absolute_difference_in_changes_between_members_as_percent_of_their_mean_size": 4.4}, "RPBE against r²SCAN": {"on_each_member's_sign": {"agree": 4, "disagree": 0}, "on_each_pair's_order": {"agree": 5, "disagree": 0, "too_close_to_tell": 1}, "mean_difference": -0.183, "mean_absolute_difference_as_percent_of_the_mean_size": 7.7, "mean_absolute_difference_in_changes_between_members_as_percent_of_their_mean_size": 18.9}}}]}